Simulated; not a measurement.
{"subject": "Diffusion of S along the Σ3 (112)[1-10] symmetric tilt boundary of Rh (fcc)", "series": ["Solutes and the host's own atoms diffusing along the Σ3 (112)[1-10] symmetric tilt boundary of Rh (fcc), in which the moving element changes", "Diffusion of S along grain boundaries of Rh (fcc), in which the boundary changes", "Diffusion of S along the Σ3 (112)[1-10] symmetric tilt boundary of metals, in which the host changes"], "method": "Plane-wave PAW r²SCAN, at a cutoff of 450 eV, with no spin–orbit coupling, zero-point energy, tunnelling or entropy. The periodic cell has 128 sites and one defect, 8.5 Å from its images. Its size is fixed, as are the atoms at its second boundary, 12.6 Å away. The perfect crystal's cell has 108 sites, and meshes that are about as dense. A learned potential proposed the defect's forms and the hops between them, some of several atoms at once, within about 4.5 Å of the boundary. An optimiser of ours then relaxed on r²SCAN's forces the forms that might be lowest, and the forms and saddles of the lowest routes, aiming at 0.03 eV/Å, on 5 k-points and with a Gaussian smearing of 0.25 eV. Those runs had no spin. It passed by those of the host's hops that the potential, corrected by the case's DFT results, put about 0.3 eV or more under their route's top. Hops in which atoms pass from site to site in a ring round the cell were left out. Each relaxed hop was traced from end to end, in steps that move no atom by more than about 1 Å, so a short one may have no points but its ends and its top. No frequencies were calculated. Each energy is a single point on 33 k-points, with a search for lower electronic states, extrapolated from a smearing of 0.15 eV. There the program solves a few k-points and interpolates to the rest, and the search's trials take a coarser mesh. The other methods are such single points on r²SCAN's deciding structures, on 33 k-points, scaled to their own volume of Rh: PBEsol (360 eV, lengths × 0.9943) and RPBE (360 eV, lengths × 1.0142). Lengths, charges and moments are r²SCAN's. A route is a chain of hops that carries S on without end, at least partly along the named direction, and its migration barrier is its highest point over that defect's lowest form. A guest and its vacancy or extra atom travel together, within about half the cell's width, so routes on which they part are left out. Each activation energy counts from the lowest state in its own cell, so where the boundary binds the mover it can have a higher one than the crystal and still carry more. An activation energy adds the cost of forming that defect from the lowest state of S in the same cell, with the host's atoms taken from or given to the perfect crystal.", "known_errors": "In random cases without a gap, a second search, twice as hard and on another potential, changed the easiest direction's value by 0.03 eV on average (2% of the mean value), and by over 0.1 eV in 4 of 32, and the other direction's by 0.02 eV on average (1% of the mean value), and by over 0.1 eV in 3 of 32. In tests, mostly of metals' grain boundaries, a new search in a cell of about twice the area changed the easiest direction's value by 0.15 eV on average (8% of the mean value), and by over 0.1 eV in 7 of 12, and the other direction's by 0.13 eV on average (6% of the mean value), and by over 0.1 eV in 3 of 11. One ordered boundary or interface at 0 K isn't a real one, which is more disordered and has many routes.", "lab_check": "This sort missed its lab check, of activation energies in metals. Differences between guests in one metal were off by 0.41 eV, or 148% of their measured size. Differences between metals' self-diffusion were off by 0.50 eV, or 54% of their measured size. Most guests' measurements are of the triple product, which includes segregation, and were compared with the route's top over the guest in the perfect crystal. The median of three of our higher-energy boundaries stood for a polycrystal. Each was taken in its easiest direction, though a real polycrystal needs the harder ones too.", "clean_boundary": {"method": "r²SCAN", "crystal": "fcc", "sigma": 3, "disorientation_deg": 60.0, "energy_J_m2": 0.969, "excess_volume_A": 0.21, "work_of_separation_J_m2": 4.25, "roomiest_hole_radius_A": 2.03, "roomiest_hole_radius_in_the_bulk_A": 1.9, "repeat_in_coincidence_cells": 1, "found_by": "A search of 2,551 trials on interatomic potentials, ranked by the learned PET-MAD, varied the grains' slide, the boundary's number of atoms and its repeat, at the crystal's composition. r²SCAN relaxed the lowest candidates, and this is the lowest of those that ended soundly, or the simplest that ties with it."}, "in_the_perfect_crystal": [{"defect": "S on a site", "searched": {"PET-MAD": {"starts": 5, "forms": 1}, "r²SCAN": {"forms": 1}}, "forms": [{"form": "A", "S": {"neighbours_A": {"Rh": [2.33, 2.34, 2.34, 2.34]}, "next_atom_beyond_those_A": 2.76, "Voronoi_volume_A3": 13.6, "from_the_nearest_Rh_site_A": 0.58, "Bader_charge_e": -0.33}, "over_the_lowest_form_eV": {"r²SCAN": 0.0}}], "lowest_form_over_the_lowest_state_of_S_here_eV": {"r²SCAN": 0.0, "PBEsol": 0.0, "RPBE": 0.0}}, {"defect": "S in place of Rh, with one Rh vacancy", "searched": {"PET-MAD": {"starts": 20, "forms": 13, "paths": 156}, "r²SCAN": {"forms": 2, "paths": 8, "further_tops_looked_at": 1}}, "forms": [{"form": "A", "S": {"neighbours_A": {"Rh": [2.31, 2.31, 2.32, 2.32]}, "next_atom_beyond_those_A": 2.85, "Voronoi_volume_A3": 15.9, "from_the_nearest_Rh_site_A": 0.9, "Bader_charge_e": -0.32}, "emptiest_Rh_site_before_it_was_emptied": {"neighbours_A": {"Rh": [2.69, 2.69, 2.69, 2.69, 2.69, 2.69, 2.69, 2.69, 2.69, 2.69, 2.69, 2.69]}, "next_atom_beyond_those_A": 3.8, "Voronoi_volume_A3": 13.7}, "nearest_atom_to_that_site_now_A": 1.79, "S_to_that_A": 1.79, "over_the_lowest_form_eV": {"r²SCAN": 0.0}}, {"form": "B", "S": {"neighbours_A": {"Rh": [2.29, 2.29, 2.42, 2.43]}, "next_atom_beyond_those_A": 2.76, "Voronoi_volume_A3": 14.8, "from_the_nearest_Rh_site_A": 0.54, "Bader_charge_e": -0.34}, "emptiest_Rh_site_before_it_was_emptied": {"neighbours_A": {"Rh": [2.69, 2.69, 2.69, 2.69, 2.69, 2.69, 2.69, 2.69, 2.69, 2.69, 2.69, 2.69]}, "next_atom_beyond_those_A": 3.8, "Voronoi_volume_A3": 13.7}, "nearest_atom_to_that_site_now_A": 2.57, "S_to_that_A": 2.57, "over_the_lowest_form_eV": {"r²SCAN": 0.26}}], "lowest_form_over_the_lowest_state_of_S_here_eV": {"r²SCAN": 1.12, "PBEsol": 1.4, "RPBE": 1.11}, "main_hops": [{"hop": 1, "between_forms": ["B", "A"], "atoms_that_move_A": [["S", 1.7]], "S_at_the_top": {"neighbours_A": {"Rh": [2.27, 2.32, 2.45, 2.57, 2.66, 2.81, 2.86]}, "next_atom_beyond_those_A": 2.94, "Voronoi_volume_A3": 15.0, "Bader_charge_e": -0.35}, "top_over_its_two_ends_eV": {"r²SCAN": [0.01, 0.26]}, "top_over_the_lowest_form_eV": {"r²SCAN": 0.26}}, {"hop": 2, "between_forms": ["B", "A"], "atoms_that_move_A": [["Rh", 2.61]], "Rh_at_the_top": {"neighbours_A": {"S": [2.23], "Rh": [2.47, 2.56, 2.64, 2.64, 2.85]}, "next_atom_beyond_those_A": 3.08, "Voronoi_volume_A3": 17.2, "Bader_charge_e": 0.13}, "top_over_its_two_ends_eV": {"r²SCAN": [0.79, 1.05]}, "top_over_the_lowest_form_eV": {"r²SCAN": 1.05}}], "lowest_route_in_any_direction": {"hops_in_a_repeat": 6, "repeat_A": 2.69, "highest_hop": 2, "migration_barrier_eV": {"r²SCAN": 1.05, "PBEsol": 1.11, "RPBE": 0.96}}}, {"defect": "S as an interstitial, or on a site beside an interstitial Rh atom", "searched": {"PET-MAD": {"starts": 45, "forms": 3, "paths": 24}, "r²SCAN": {"forms": 2, "paths": 1}}, "forms": [{"form": "A", "S": {"neighbours_A": {"Rh": [2.13, 2.13, 2.13, 2.13, 2.13, 2.13]}, "next_atom_beyond_those_A": 3.34, "Voronoi_volume_A3": 9.7, "from_the_nearest_Rh_site_A": 1.9, "Bader_charge_e": -0.2}, "over_the_lowest_form_eV": {"r²SCAN": 0.0}}, {"form": "B", "S": {"neighbours_A": {"Rh": [2.04, 2.04, 2.04, 2.04]}, "next_atom_beyond_those_A": 3.17, "Voronoi_volume_A3": 11.7, "from_the_nearest_Rh_site_A": 1.64, "Bader_charge_e": -0.05}, "over_the_lowest_form_eV": {"r²SCAN": 1.39}}], "lowest_form_over_the_lowest_state_of_S_here_eV": {"r²SCAN": 0.86, "PBEsol": 1.03, "RPBE": 0.73}, "main_hops": [{"hop": 1, "between_forms": ["B", "A"], "atoms_that_move_A": [["S", 1.64]], "S_at_the_top": {"neighbours_A": {"Rh": [2.01, 2.01, 2.02, 2.27]}, "next_atom_beyond_those_A": 2.67, "Voronoi_volume_A3": 10.9, "Bader_charge_e": -0.14}, "top_over_its_two_ends_eV": {"r²SCAN": [0.48, 1.87]}, "top_over_the_lowest_form_eV": {"r²SCAN": 1.87}}], "lowest_route_in_any_direction": {"hops_in_a_repeat": 2, "repeat_A": 2.69, "highest_hop": 1, "migration_barrier_eV": {"r²SCAN": 1.87, "PBEsol": 1.97, "RPBE": 1.74}}}], "at_the_boundary": [{"defect": "S on a site", "searched": {"PET-MAD": {"starts": 22, "forms": 8}, "r²SCAN": {"forms": 3}}, "forms": [{"form": "A", "S": {"height_A": 0.53, "neighbours_A": {"Rh": [2.27, 2.35, 2.35]}, "next_atom_beyond_those_A": 2.69, "Voronoi_volume_A3": 14.5, "from_the_nearest_Rh_site_A": 0.46, "Bader_charge_e": -0.36}, "over_the_lowest_form_eV": {"r²SCAN": 0.0}}], "lowest_form_over_the_lowest_state_of_S_here_eV": {"r²SCAN": 0.44, "PBEsol": 0.52, "RPBE": 0.46}}, {"defect": "S in place of Rh, with one Rh vacancy", "searched": {"PET-MAD": {"starts": 148, "forms": 140, "paths": 857}, "r²SCAN": {"forms": 11, "paths": 9, "further_tops_looked_at": 12}}, "forms": [{"form": "A", "S": {"height_A": 0.07, "neighbours_A": {"Rh": [2.24, 2.25, 2.25, 2.26]}, "next_atom_beyond_those_A": 3.06, "Voronoi_volume_A3": 16.2, "from_the_nearest_Rh_site_A": 1.36, "Bader_charge_e": -0.28}, "emptiest_Rh_site_before_it_was_emptied": {"height_A": 1.35, "neighbours_A": {"Rh": [2.59, 2.59, 2.64, 2.64, 2.64, 2.66, 2.66, 2.67, 2.67, 2.69, 2.69]}, "next_atom_beyond_those_A": 3.71, "Voronoi_volume_A3": 13.8}, "nearest_atom_to_that_site_now_A": 1.63, "S_to_that_A": 1.63, "over_the_lowest_form_eV": {"r²SCAN": 0.0}}, {"form": "B", "S": {"height_A": 0.22, "neighbours_A": {"Rh": [2.26, 2.27, 2.29, 2.32]}, "next_atom_beyond_those_A": 2.97, "Voronoi_volume_A3": 16.2, "from_the_nearest_Rh_site_A": 1.4, "Bader_charge_e": -0.32}, "emptiest_Rh_site_before_it_was_emptied": {"height_A": 1.35, "neighbours_A": {"Rh": [2.59, 2.59, 2.64, 2.64, 2.64, 2.66, 2.66, 2.67, 2.67, 2.69, 2.69]}, "next_atom_beyond_those_A": 3.71, "Voronoi_volume_A3": 13.8}, "nearest_atom_to_that_site_now_A": 1.62, "S_to_that_A": 1.62, "over_the_lowest_form_eV": {"r²SCAN": 0.11}}, {"form": "C", "S": {"height_A": 0.12, "neighbours_A": {"Rh": [2.2, 2.24, 2.35, 2.38]}, "next_atom_beyond_those_A": 3.01, "Voronoi_volume_A3": 16.1, "from_the_nearest_Rh_site_A": 0.85, "Bader_charge_e": -0.32}, "emptiest_Rh_site_before_it_was_emptied": {"height_A": 1.35, "neighbours_A": {"Rh": [2.59, 2.59, 2.64, 2.64, 2.64, 2.66, 2.66, 2.67, 2.67, 2.69, 2.69]}, "next_atom_beyond_those_A": 3.71, "Voronoi_volume_A3": 13.8}, "nearest_atom_to_that_site_now_A": 2.02, "S_to_that_A": 2.02, "over_the_lowest_form_eV": {"r²SCAN": 0.18}}, {"form": "D", "S": {"height_A": 0.18, "neighbours_A": {"Rh": [2.27, 2.36, 2.4, 2.5, 2.55]}, "next_atom_beyond_those_A": 2.93, "Voronoi_volume_A3": 15.6, "from_the_nearest_Rh_site_A": 0.62, "Bader_charge_e": -0.36}, "emptiest_Rh_site_before_it_was_emptied": {"height_A": 1.35, "neighbours_A": {"Rh": [2.59, 2.59, 2.64, 2.64, 2.64, 2.66, 2.66, 2.67, 2.67, 2.69, 2.69]}, "next_atom_beyond_those_A": 3.71, "Voronoi_volume_A3": 13.8}, "nearest_atom_to_that_site_now_A": 2.32, "S_to_that_A": 2.32, "over_the_lowest_form_eV": {"r²SCAN": 0.39}}, {"form": "E", "S": {"height_A": 0.15, "neighbours_A": {"Rh": [2.27, 2.31, 2.32, 2.46, 2.52]}, "next_atom_beyond_those_A": 2.93, "Voronoi_volume_A3": 15.0, "from_the_nearest_Rh_site_A": 0.57, "Bader_charge_e": -0.36}, "emptiest_Rh_site_before_it_was_emptied": {"height_A": 0.53, "neighbours_A": {"Rh": [2.59, 2.59, 2.64, 2.64, 2.65, 2.65, 2.66, 2.69, 2.69, 2.72]}, "next_atom_beyond_those_A": 3.46, "Voronoi_volume_A3": 14.6}, "nearest_atom_to_that_site_now_A": 2.42, "S_to_that_A": 2.56, "over_the_lowest_form_eV": {"r²SCAN": 0.4}}, {"form": "F", "S": {"height_A": 0.17, "neighbours_A": {"Rh": [2.23, 2.24, 2.25, 2.26, 2.31, 2.35]}, "next_atom_beyond_those_A": 3.02, "Voronoi_volume_A3": 13.1, "from_the_nearest_Rh_site_A": 1.62, "Bader_charge_e": -0.32}, "emptiest_Rh_site_before_it_was_emptied": {"height_A": 1.35, "neighbours_A": {"Rh": [2.59, 2.59, 2.64, 2.64, 2.64, 2.66, 2.66, 2.67, 2.67, 2.69, 2.69]}, "next_atom_beyond_those_A": 3.71, "Voronoi_volume_A3": 13.8}, "nearest_atom_to_that_site_now_A": 2.41, "S_to_that_A": 3.1, "over_the_lowest_form_eV": {"r²SCAN": 0.47}}], "lowest_form_over_the_lowest_state_of_S_here_eV": {"r²SCAN": 1.21, "PBEsol": 1.53, "RPBE": 1.18}, "main_hops": [{"hop": 1, "between_forms": ["B", "B"], "atoms_that_move_A": [["Rh", 2.6], ["S", 1.14]], "S_at_the_top": {"height_A": 0.39, "neighbours_A": {"Rh": [2.16, 2.2, 2.22, 2.22]}, "next_atom_beyond_those_A": 2.8, "Voronoi_volume_A3": 12.5, "Bader_charge_e": -0.27}, "top_over_its_two_ends_eV": {"r²SCAN": [0.6, 0.6]}, "top_over_the_lowest_form_eV": {"r²SCAN": 0.71}}, {"hop": 2, "between_forms": ["D", "E"], "atoms_that_move_A": [["Rh", 2.34]], "Rh_at_the_top": {"height_A": 0.51, "neighbours_A": {"S": [2.23], "Rh": [2.54, 2.63, 2.7, 2.71, 2.81]}, "next_atom_beyond_those_A": 3.07, "Voronoi_volume_A3": 17.5, "Bader_charge_e": 0.1}, "top_over_its_two_ends_eV": {"r²SCAN": [0.37, 0.36]}, "top_over_the_lowest_form_eV": {"r²SCAN": 0.76}}, {"hop": 3, "between_forms": ["C", "B"], "atoms_that_move_A": [["Rh", 2.4], ["Rh", 2.34], ["S", 1.1]], "S_at_the_top": {"height_A": 0.2, "neighbours_A": {"Rh": [2.23, 2.23, 2.28, 2.36, 2.42]}, "next_atom_beyond_those_A": 2.84, "Voronoi_volume_A3": 13.4, "Bader_charge_e": -0.33}, "top": "A saddle that converged only to 0.19 eV/Å.", "top_over_its_two_ends_eV": {"r²SCAN": [0.59, 0.65]}, "top_over_the_lowest_form_eV": {"r²SCAN": 0.76}}, {"hop": 4, "between_forms": ["F", "B"], "atoms_that_move_A": [["Rh", 2.48], ["S", 0.9]], "S_at_the_top": {"height_A": 0.22, "neighbours_A": {"Rh": [2.18, 2.21, 2.23, 2.27, 2.31, 2.34]}, "next_atom_beyond_those_A": 2.97, "Voronoi_volume_A3": 12.3, "Bader_charge_e": -0.31}, "top_over_its_two_ends_eV": {"r²SCAN": [0.5, 0.86]}, "top_over_the_lowest_form_eV": {"r²SCAN": 0.97}}, {"hop": 5, "between_forms": ["A", "F"], "atoms_that_move_A": [["Rh", 2.27], ["S", 0.96]], "S_at_the_top": {"height_A": 0.21, "neighbours_A": {"Rh": [2.2, 2.22, 2.26, 2.26, 2.28, 2.36]}, "next_atom_beyond_those_A": 3.05, "Voronoi_volume_A3": 12.6, "Bader_charge_e": -0.3}, "top_over_its_two_ends_eV": {"r²SCAN": [1.03, 0.56]}, "top_over_the_lowest_form_eV": {"r²SCAN": 1.03}}], "lowest_route_along_[1-10]": {"hops_in_a_repeat": 7, "repeat_A": {"[1-10]": 2.69, "[11-1]": 0.0}, "highest_hop": 2, "migration_barrier_eV": {"r²SCAN": 0.76, "PBEsol": 0.72, "RPBE": 0.69}}, "lowest_route_along_[11-1]": {"hops_in_a_repeat": 10, "repeat_A": {"[1-10]": 0.0, "[11-1]": 6.58}, "highest_hop": 5, "migration_barrier_eV": {"r²SCAN": 1.03, "PBEsol": 1.06, "RPBE": 0.93}}}, {"defect": "S as an interstitial, or on a site beside an interstitial Rh atom", "searched": {"PET-MAD": {"starts": 128, "forms": 28, "paths": 117}, "r²SCAN": {"forms": 2, "paths": 3, "further_tops_looked_at": 5}}, "forms": [{"form": "A", "S": {"height_A": 0.45, "neighbours_A": {"Rh": [2.17, 2.2, 2.2, 2.29, 2.29, 2.37, 2.37]}, "next_atom_beyond_those_A": 2.81, "Voronoi_volume_A3": 10.4, "from_the_nearest_Rh_site_A": 1.93, "Bader_charge_e": -0.32}, "over_the_lowest_form_eV": {"r²SCAN": 0.0}}, {"form": "B", "S": {"height_A": 0.19, "neighbours_A": {"Rh": [2.12, 2.17, 2.19, 2.19, 2.19]}, "next_atom_beyond_those_A": 3.23, "Voronoi_volume_A3": 12.2, "from_the_nearest_Rh_site_A": 1.71, "Bader_charge_e": -0.21}, "over_the_lowest_form_eV": {"r²SCAN": 0.59}}], "lowest_form_over_the_lowest_state_of_S_here_eV": {"r²SCAN": 0.0, "PBEsol": 0.0, "RPBE": 0.0}, "main_hops": [{"hop": 1, "between_forms": ["A", "B"], "atoms_that_move_A": [["S", 1.38]], "S_at_the_top": {"height_A": 0.33, "neighbours_A": {"Rh": [2.11, 2.15, 2.17, 2.18]}, "next_atom_beyond_those_A": 2.5, "Voronoi_volume_A3": 11.9, "Bader_charge_e": -0.25}, "top_over_its_two_ends_eV": {"r²SCAN": [0.75, 0.17]}, "top_over_the_lowest_form_eV": {"r²SCAN": 0.75}}, {"hop": 2, "between_forms": ["A", "A"], "atoms_that_move_A": [["S", 3.41]], "S_at_the_top": {"height_A": 0.2, "neighbours_A": {"Rh": [2.2, 2.24, 2.28, 2.31, 2.47]}, "next_atom_beyond_those_A": 2.78, "Voronoi_volume_A3": 13.6, "Bader_charge_e": -0.32}, "top_over_its_two_ends_eV": {"r²SCAN": [2.72, 2.72]}, "top_over_the_lowest_form_eV": {"r²SCAN": 2.72}}], "lowest_route_along_[1-10]": {"hops_in_a_repeat": 2, "repeat_A": {"[1-10]": 2.69, "[11-1]": 0.0}, "highest_hop": 1, "migration_barrier_eV": {"r²SCAN": 0.75, "PBEsol": 0.86, "RPBE": 0.71}}, "lowest_route_along_[11-1]": {"hops_in_a_repeat": 2, "repeat_A": {"[1-10]": 0.0, "[11-1]": 6.58}, "highest_hop": 2, "migration_barrier_eV": {"r²SCAN": 2.72, "PBEsol": 2.98, "RPBE": 2.52}}}], "result": {"in the perfect crystal": {"carried_in_r²SCAN_by": "S in place of Rh, with one Rh vacancy", "activation_energy_eV": {"r²SCAN": 2.17, "PBEsol": 2.5, "RPBE": 2.07}}, "along [1-10]": {"carried_in_r²SCAN_by": "S as an interstitial, or on a site beside an interstitial Rh atom", "activation_energy_eV": {"r²SCAN": 0.75, "PBEsol": 0.86, "RPBE": 0.71}}, "along [11-1]": {"carried_in_r²SCAN_by": "S in place of Rh, with one Rh vacancy", "activation_energy_eV": {"r²SCAN": 2.23, "PBEsol": 2.6, "RPBE": 2.11}}, "segregation_energy_eV_negative_if_bound": {"r²SCAN": -1.24, "PBEsol": -1.32, "RPBE": -1.16}, "easiest_top_over_the_lowest_state_in_the_perfect_crystal_eV": {"r²SCAN": -0.48, "PBEsol": -0.46, "RPBE": -0.45}, "easiest_direction_less_the_perfect_crystal_eV": {"r²SCAN": -1.42, "PBEsol": -1.65, "RPBE": -1.37}, "agreement": "The methods agree on the sign. In r²SCAN, PBEsol and RPBE the activation energy is lower along the boundary. They span 0.28 eV, or 17% of the largest.", "with_the_segregation_energy_counted": {"about": "That difference plus the segregation energy is the change in the activation energy of the flux of S, while it's dilute and in equilibrium with the perfect crystal. A strongly bound one soon fills its sites, and then gains less.", "easiest_direction_less_the_perfect_crystal_eV": {"r²SCAN": -2.65, "PBEsol": -2.97, "RPBE": -2.52}, "agreement": "The methods agree on the sign. In r²SCAN, PBEsol and RPBE that flux has a lower activation energy along the boundary. They span 0.45 eV, or 15% of the largest."}, "log10_rates": {"about": "The common logarithm of (kT/h) exp(−E/kT), per second, with that activation energy as E. The prefactor is assumed, and entropies and correlation are left out, so it may be off by a few powers of ten.", "at_100_C": {"easiest direction": {"r²SCAN": 2.8, "PBEsol": 1.3, "RPBE": 3.3, "spread": 2.0}, "perfect crystal": {"r²SCAN": -16.4, "PBEsol": -20.9, "RPBE": -15.1, "spread": 5.8}}, "at_400_C": {"easiest direction": {"r²SCAN": 7.5, "PBEsol": 6.7, "RPBE": 7.8, "spread": 1.1}, "perfect crystal": {"r²SCAN": -3.1, "PBEsol": -5.6, "RPBE": -2.4, "spread": 3.2}}}}, "structures": {"of": "S as an interstitial, or on a site beside an interstitial Rh atom, at the boundary, relaxed in r²SCAN", "cell_A": [[5.3749, 6.5829, 0.0], [-5.3749, 6.5829, 0.0], [0.0, 0.0, 25.2378]], "boundary_at_z_A": 12.62, "symbols": "Rh Rh Rh Rh Rh Rh Rh Rh Rh Rh Rh Rh Rh Rh Rh Rh Rh Rh Rh Rh Rh Rh Rh Rh Rh Rh Rh Rh Rh Rh Rh Rh Rh Rh Rh Rh Rh Rh Rh Rh Rh Rh Rh Rh Rh Rh Rh Rh Rh Rh Rh Rh Rh Rh Rh Rh Rh Rh Rh Rh Rh Rh Rh Rh Rh Rh Rh Rh Rh Rh Rh Rh Rh Rh Rh Rh Rh Rh Rh Rh Rh Rh Rh Rh Rh Rh Rh Rh Rh Rh Rh Rh Rh Rh Rh Rh Rh Rh Rh Rh Rh Rh Rh Rh Rh Rh Rh Rh Rh Rh Rh Rh Rh Rh Rh Rh Rh Rh Rh Rh Rh Rh Rh Rh Rh Rh Rh Rh S", "lowest_form_A": [[-2.02, 8.16, 0.53], [-0.67, 12.62, 1.35], [-2.02, 10.4, 1.97], [-2.02, 7.1, 23.27], [-0.67, 9.33, 23.89], [-2.02, 11.45, 24.7], [0.67, 1.58, 0.53], [2.02, 6.04, 1.35], [0.67, 3.81, 1.97], [0.67, 0.52, 23.27], [2.02, 2.74, 23.89], [0.67, 4.87, 24.7], [0.67, 8.16, 0.53], [2.02, 12.62, 1.35], [0.67, 10.4, 1.97], [0.67, 7.1, 23.27], [2.02, 9.33, 23.89], [0.67, 11.45, 24.7], [3.36, 8.16, 0.53], [4.7, 12.62, 1.35], [3.36, 10.4, 1.97], [3.36, 7.1, 23.27], [4.7, 9.33, 23.89], [3.36, 11.45, 24.7], [-0.67, 8.23, 2.8], [-2.02, 12.61, 3.63], [-0.67, 10.42, 4.32], [-2.02, 8.23, 5.13], [-0.68, 12.63, 5.92], [-2.02, 10.43, 6.64], [-0.67, 8.24, 7.44], [-2.03, 12.64, 8.21], [-0.68, 10.44, 8.94], [-2.0, 8.25, 9.76], [-0.74, 12.61, 10.53], [-2.05, 10.41, 11.23], [-0.68, 8.29, 12.08], [-0.73, 11.5, 13.18], [-1.99, 7.13, 14.01], [-0.66, 9.34, 14.64], [-2.02, 11.52, 15.48], [-0.67, 7.14, 16.3], [-2.01, 9.33, 17.0], [-0.68, 11.52, 17.81], [-2.01, 7.13, 18.61], [-0.67, 9.33, 19.31], [-2.02, 11.52, 20.11], [-0.67, 7.12, 20.93], [-2.02, 9.31, 21.61], [-0.67, 11.52, 22.43], [2.02, 1.65, 2.81], [0.67, 6.02, 3.62], [2.02, 3.84, 4.32], [0.67, 1.65, 5.13], [2.0, 6.04, 5.91], [0.67, 3.85, 6.64], [2.01, 1.66, 7.44], [0.67, 6.05, 8.24], [2.01, 3.87, 8.94], [0.67, 1.7, 9.75], [2.01, 6.07, 10.62], [0.67, 3.88, 11.24], [2.04, 1.78, 12.13], [2.01, 4.99, 13.16], [0.67, 0.67, 14.17], [2.04, 2.8, 14.64], [0.67, 4.95, 15.46], [2.04, 0.55, 16.34], [0.67, 2.75, 16.99], [2.01, 4.94, 17.8], [0.67, 0.55, 18.61], [2.02, 2.75, 19.31], [0.67, 4.94, 20.11], [2.02, 0.54, 20.92], [0.67, 2.73, 21.61], [2.02, 4.93, 22.44], [2.02, 8.23, 2.8], [0.67, 12.61, 3.63], [2.02, 10.42, 4.32], [0.67, 8.24, 5.13], [2.02, 12.63, 5.92], [0.67, 10.42, 6.64], [2.01, 8.24, 7.44], [0.67, 12.64, 8.2], [2.02, 10.44, 8.94], [0.67, 8.22, 9.78], [2.08, 12.61, 10.53], [0.67, 10.36, 11.24], [2.02, 8.29, 12.08], [2.07, 11.5, 13.18], [0.67, 7.13, 13.97], [2.0, 9.34, 14.64], [0.67, 11.5, 15.52], [2.01, 7.14, 16.3], [0.67, 9.32, 17.0], [2.02, 11.52, 17.81], [0.67, 7.12, 18.6], [2.01, 9.33, 19.31], [0.67, 11.52, 20.11], [2.01, 7.12, 20.93], [0.67, 9.31, 21.61], [2.02, 11.52, 22.43], [4.7, 8.23, 2.81], [3.36, 12.61, 3.63], [4.7, 10.42, 4.32], [3.36, 8.23, 5.13], [4.71, 12.62, 5.91], [3.36, 10.43, 6.64], [4.7, 8.24, 7.44], [3.37, 12.64, 8.21], [4.7, 10.45, 8.94], [3.34, 8.24, 9.76], [4.71, 12.65, 10.62], [3.39, 10.41, 11.23], [4.68, 8.36, 12.13], [4.7, 11.57, 13.16], [3.33, 7.13, 14.01], [4.68, 9.38, 14.64], [3.36, 11.52, 15.48], [4.68, 7.13, 16.34], [3.36, 9.33, 17.0], [4.71, 11.52, 17.8], [3.35, 7.13, 18.61], [4.7, 9.33, 19.31], [3.36, 11.52, 20.11], [4.7, 7.12, 20.92], [3.36, 9.31, 21.61], [4.7, 11.52, 22.44], [0.67, -0.15, 12.16]], "top_of_the_easiest_route_A": [[-2.02, 8.16, 0.53], [-0.67, 12.62, 1.35], [-2.02, 10.4, 1.97], [-2.02, 7.1, 23.27], [-0.67, 9.33, 23.89], [-2.02, 11.45, 24.7], [0.67, 1.58, 0.53], [2.02, 6.04, 1.35], [0.67, 3.81, 1.97], [0.67, 0.52, 23.27], [2.02, 2.74, 23.89], [0.67, 4.87, 24.7], [0.67, 8.16, 0.53], [2.02, 12.62, 1.35], [0.67, 10.4, 1.97], [0.67, 7.1, 23.27], [2.02, 9.33, 23.89], [0.67, 11.45, 24.7], [3.36, 8.16, 0.53], [4.7, 12.62, 1.35], [3.36, 10.4, 1.97], [3.36, 7.1, 23.27], [4.7, 9.33, 23.89], [3.36, 11.45, 24.7], [-0.68, 8.24, 2.8], [-2.02, 12.62, 3.63], [-0.68, 10.44, 4.3], [-2.03, 8.26, 5.13], [-0.69, 12.66, 5.91], [-2.03, 10.46, 6.61], [-0.69, 8.26, 7.44], [-2.07, 12.68, 8.16], [-0.69, 10.46, 8.88], [-2.03, 8.29, 9.78], [-0.72, 12.64, 10.3], [-2.05, 10.5, 11.19], [-0.67, 8.38, 12.11], [-0.75, 11.26, 13.26], [-1.98, 7.09, 13.97], [-0.62, 9.21, 14.74], [-2.01, 11.48, 15.52], [-0.65, 7.07, 16.3], [-1.99, 9.29, 17.02], [-0.66, 11.49, 17.81], [-1.99, 7.1, 18.62], [-0.66, 9.3, 19.33], [-2.01, 11.5, 20.11], [-0.66, 7.11, 20.93], [-2.01, 9.3, 21.61], [-0.67, 11.51, 22.43], [2.01, 1.65, 2.8], [0.66, 6.04, 3.62], [2.0, 3.86, 4.31], [0.66, 1.68, 5.12], [1.98, 6.07, 5.9], [0.65, 3.88, 6.62], [2.0, 1.69, 7.44], [0.64, 6.1, 8.25], [2.0, 3.92, 8.91], [0.66, 1.75, 9.77], [2.0, 6.16, 10.63], [0.68, 3.97, 11.17], [2.05, 1.86, 12.11], [1.99, 4.92, 13.16], [0.77, 0.6, 14.09], [2.07, 2.75, 14.67], [0.69, 4.91, 15.47], [2.06, 0.51, 16.33], [0.7, 2.72, 17.01], [2.02, 4.91, 17.81], [0.69, 0.52, 18.6], [2.03, 2.72, 19.32], [0.68, 4.91, 20.12], [2.02, 0.53, 20.92], [0.68, 2.71, 21.61], [2.02, 4.93, 22.44], [2.01, 8.24, 2.8], [0.67, 12.62, 3.63], [2.01, 10.44, 4.31], [0.66, 8.26, 5.13], [2.02, 12.66, 5.91], [0.66, 10.46, 6.61], [1.99, 8.28, 7.44], [0.68, 12.68, 8.17], [1.99, 10.5, 8.92], [0.65, 8.28, 9.78], [1.97, 12.75, 10.7], [0.66, 10.47, 11.21], [2.0, 8.38, 12.09], [2.03, 11.49, 13.19], [0.7, 7.08, 13.94], [2.04, 9.29, 14.63], [0.69, 11.46, 15.52], [2.03, 7.1, 16.28], [0.7, 9.28, 17.02], [2.04, 11.49, 17.82], [0.69, 7.1, 18.6], [2.03, 9.3, 19.33], [0.68, 11.5, 20.11], [2.02, 7.11, 20.92], [0.68, 9.3, 21.62], [2.02, 11.51, 22.44], [4.7, 8.24, 2.8], [3.36, 12.62, 3.62], [4.69, 10.44, 4.31], [3.35, 8.26, 5.12], [4.68, 12.65, 5.93], [3.34, 10.46, 6.62], [4.69, 8.28, 7.45], [3.33, 12.69, 8.27], [4.68, 10.5, 8.92], [3.33, 8.31, 9.77], [4.67, 12.74, 10.65], [3.31, 10.53, 11.18], [4.68, 8.67, 12.24], [4.69, 11.52, 13.17], [3.37, 7.08, 13.96], [4.71, 9.34, 14.74], [3.36, 11.48, 15.47], [4.72, 7.11, 16.31], [3.37, 9.3, 17.01], [4.72, 11.48, 17.81], [3.37, 7.1, 18.6], [4.72, 9.3, 19.32], [3.37, 11.5, 20.12], [4.71, 7.11, 20.92], [3.37, 9.3, 21.62], [4.71, 11.51, 22.44], [-0.22, -0.04, 12.29]]}, "run_times": ["search for forms and paths on the learned potential PET-MAD, 29 runs (107 to 129 atoms): 2 to 1,666 s each on 8 vCPUs (AMD EPYC, Intel Xeon).", "search for forms and paths on the learned potential PET-MAD, 2 runs (127 to 129 atoms): 2,578 to 4,806 s each on 16 vCPUs (AMD EPYC).", "r²SCAN relaxations of forms, paths and saddles in the DFT code, 55 runs (107 to 129 atoms): 236 to 16,104 s each on 8 vCPUs (AMD EPYC, AMD EPYC 9755, Intel Xeon).", "r²SCAN single point, with a search for lower electronic states, in the DFT code, 7 runs (107 to 128 atoms): 33 to 50 s each on one H100.", "PBEsol stresses of the perfect crystal, for its lattice, in the DFT code (1 atoms): 6 s on 16 vCPUs (AMD EPYC).", "PBEsol single point, with a search for lower electronic states, in the DFT code, 9 runs (127 to 129 atoms): 20 to 35 s each on one H100.", "RPBE stresses of the perfect crystal, for its lattice, in the DFT code (1 atoms): 5 s on 16 vCPUs (AMD EPYC).", "RPBE single point, with a search for lower electronic states, in the DFT code, 9 runs (127 to 129 atoms): 22 to 37 s each on one H100.", "r²SCAN single point, with a search for lower electronic states, in the DFT code, 17 runs (108 to 129 atoms): 283 to 2,577 s each on 16 vCPUs (AMD EPYC, AMD EPYC 9755, Intel Xeon, Intel Xeon 6975P-C, Intel Xeon Platinum 8488C).", "r²SCAN single point, with a search for lower electronic states, in the DFT code, 2 runs (108 to 128 atoms): 39 to 41 s each on one H200.", "PBEsol single point, with a search for lower electronic states, in the DFT code (128 atoms): 24 s on one H200.", "RPBE single point, with a search for lower electronic states, in the DFT code (128 atoms): 21 s on one H200.", "PBEsol single point, with a search for lower electronic states, in the DFT code, 6 runs (107 to 109 atoms): 139 to 1,728 s each on 8 vCPUs (AMD EPYC, Intel Xeon).", "RPBE single point, with a search for lower electronic states, in the DFT code, 6 runs (107 to 109 atoms): 259 to 1,487 s each on 8 vCPUs (AMD EPYC, Intel Xeon)."]}